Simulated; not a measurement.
{"formula": "Nb3O5", "space_group": "Cc", "property": "infrared spectrum", "method": {"name": "PBEsol+U (U = 3.5 eV on Nb), from the harmonic vibrations at Γ and the Born charges", "program": "dft", "known_error": "In our tests of r²SCAN on 200 measured infrared and Raman lines of 41 crystals, half of the frequencies were within 1.6% and nine in ten within 7%, soft ones worst, but no intensity was compared with a measurement; none of those tests was on a magnet or was in PBEsol+U."}, "notes": ["By symmetry, the optical modes are 22A′ + 23A″, seen in both Raman and infrared spectra.", "Only a few kinds of bond are examined in naming a mode's motion, so it may also stretch others.", "The lines are at their harmonic, transverse frequencies. Stability away from Γ wasn't calculated. Intensities are areas, averaged over directions and for a mole of the formula as it's written. A relative one has the largest as 100. Brackets give the direction of the field that is absorbed. Only the main shares of the kinetic energy are given.", "The remaining notes are on the crystal's structure and ground state.", "r²SCAN can choose the wrong magnetic order, or give one to a crystal that really has none."], "caution": "The crystal's structure or ground state is in some doubt; see the notes after the results.", "structure": {"cell": {"a": 10.638, "b": 5.107, "c": 7.794, "beta": 116.32}, "sites": [["Nb", "4a", 0, 0.0205, 0], ["Nb", "4a", 0.1033, 0.4645, 0.1779], ["Nb", "4a", 0.2176, 0.0091, 0.3718], ["O", "4a", 0.0056, 0.1523, 0.2572], ["O", "4a", 0.1104, 0.3185, 0.9321], ["O", "4a", 0.1991, 0.1718, 0.6224], ["O", "4a", 0.3054, 0.3452, 0.3462], ["O", "4a", 0.4191, 0.1577, 0.0308]], "relaxed_in": "r²SCAN", "starting_structure": "a guess, made by putting other elements into another crystal's structure, and relaxing or resizing it with learned potentials"}, "values": {"infrared_active_lines": 45, "strongest_line_cm-1": 508, "its_intensity_km_per_mol": 1455, "total_intensity_km_per_mol": 8467, "highest_polar_longitudinal_frequency_cm-1": 793, "lines": [{"frequency_cm-1": 102, "symmetry": "A″ (∥ b)", "relative_intensity": 0, "raman_active": true, "kinetic_energy": "Nb 68%, O 32%"}, {"frequency_cm-1": 107, "symmetry": "A′ (⊥ b)", "relative_intensity": 0, "raman_active": true, "kinetic_energy": "Nb 83%, O 17%"}, {"frequency_cm-1": 124, "symmetry": "A′ (⊥ b)", "relative_intensity": 0, "raman_active": true, "kinetic_energy": "Nb 87%"}, {"frequency_cm-1": 125, "symmetry": "A″ (∥ b)", "relative_intensity": 0, "raman_active": true, "kinetic_energy": "Nb 84%, O 16%"}, {"frequency_cm-1": 147, "symmetry": "A′ (⊥ b)", "relative_intensity": 1, "raman_active": true, "kinetic_energy": "Nb 84%, O 16%"}, {"frequency_cm-1": 160, "symmetry": "A″ (∥ b)", "relative_intensity": 0, "raman_active": true, "kinetic_energy": "Nb 66%, O 34%"}, {"frequency_cm-1": 164, "symmetry": "A′ (⊥ b)", "relative_intensity": 0, "raman_active": true, "kinetic_energy": "Nb 91%"}, {"frequency_cm-1": 179, "symmetry": "A″ (∥ b)", "relative_intensity": 0, "raman_active": true, "kinetic_energy": "Nb 54%, O 46%"}, {"frequency_cm-1": 184, "symmetry": "A′ (⊥ b)", "relative_intensity": 0, "raman_active": true, "kinetic_energy": "Nb 77%, O 23%"}, {"frequency_cm-1": 199, "symmetry": "A″ (∥ b)", "relative_intensity": 0, "raman_active": true, "kinetic_energy": "O 62%, Nb 38%"}, {"frequency_cm-1": 201, "symmetry": "A′ (⊥ b)", "relative_intensity": 4, "raman_active": true, "kinetic_energy": "O 74%, Nb 26%"}, {"frequency_cm-1": 203, "symmetry": "A″ (∥ b)", "relative_intensity": 4, "raman_active": true, "kinetic_energy": "Nb 73%, O 27%"}, {"frequency_cm-1": 233, "symmetry": "A″ (∥ b)", "relative_intensity": 0, "raman_active": true, "kinetic_energy": "Nb 90%"}, {"frequency_cm-1": 238, "symmetry": "A′ (⊥ b)", "relative_intensity": 6, "raman_active": true, "kinetic_energy": "O 86%"}, {"frequency_cm-1": 247, "symmetry": "A′ (⊥ b)", "relative_intensity": 1, "raman_active": true, "kinetic_energy": "Nb 83%, O 17%"}, {"frequency_cm-1": 249, "symmetry": "A″ (∥ b)", "relative_intensity": 1, "raman_active": true, "kinetic_energy": "Nb 89%"}, {"frequency_cm-1": 269, "symmetry": "A′ (⊥ b)", "relative_intensity": 0, "raman_active": true, "kinetic_energy": "Nb 77%, O 23%"}, {"frequency_cm-1": 273, "symmetry": "A″ (∥ b)", "relative_intensity": 0, "raman_active": true, "kinetic_energy": "Nb 64%, O 36%"}, {"frequency_cm-1": 299, "symmetry": "A″ (∥ b)", "relative_intensity": 0, "raman_active": true, "kinetic_energy": "O 53%, Nb 47%"}, {"frequency_cm-1": 311, "symmetry": "A′ (⊥ b)", "relative_intensity": 35, "raman_active": true, "kinetic_energy": "O 85%, Nb 15%"}, {"frequency_cm-1": 315, "symmetry": "A′ (⊥ b)", "relative_intensity": 5, "raman_active": true, "kinetic_energy": "O 80%, Nb 20%"}, {"frequency_cm-1": 333, "symmetry": "A″ (∥ b)", "relative_intensity": 8, "raman_active": true, "kinetic_energy": "O 68%, Nb 32%"}, {"frequency_cm-1": 335, "symmetry": "A′ (⊥ b)", "relative_intensity": 20, "raman_active": true, "kinetic_energy": "O 84%, Nb 16%", "motion": "stretches Nb–O"}, {"frequency_cm-1": 341, "symmetry": "A″ (∥ b)", "relative_intensity": 9, "raman_active": true, "kinetic_energy": "O 91%"}, {"frequency_cm-1": 346, "symmetry": "A″ (∥ b)", "relative_intensity": 6, "raman_active": true, "kinetic_energy": "O 61%, Nb 39%"}, {"frequency_cm-1": 358, "symmetry": "A″ (∥ b)", "relative_intensity": 8, "raman_active": true, "kinetic_energy": "O 92%"}, {"frequency_cm-1": 390, "symmetry": "A′ (⊥ b)", "relative_intensity": 0, "raman_active": true, "kinetic_energy": "O 94%"}, {"frequency_cm-1": 422, "symmetry": "A′ (⊥ b)", "relative_intensity": 7, "raman_active": true, "kinetic_energy": "O 94%", "motion": "stretches Nb–O"}, {"frequency_cm-1": 426, "symmetry": "A′ (⊥ b)", "relative_intensity": 69, "raman_active": true, "kinetic_energy": "O 85%", "motion": "stretches Nb–O"}, {"frequency_cm-1": 426, "symmetry": "A″ (∥ b)", "relative_intensity": 11, "raman_active": true, "kinetic_energy": "O 90%", "motion": "stretches Nb–O"}, {"frequency_cm-1": 438, "symmetry": "A″ (∥ b)", "relative_intensity": 14, "raman_active": true, "kinetic_energy": "O 92%", "motion": "stretches Nb–O"}, {"frequency_cm-1": 450, "symmetry": "A′ (⊥ b)", "relative_intensity": 12, "raman_active": true, "kinetic_energy": "O 97%", "motion": "stretches Nb–O"}, {"frequency_cm-1": 454, "symmetry": "A″ (∥ b)", "relative_intensity": 43, "raman_active": true, "kinetic_energy": "O 85%", "motion": "stretches Nb–O"}, {"frequency_cm-1": 486, "symmetry": "A″ (∥ b)", "relative_intensity": 1, "raman_active": true, "kinetic_energy": "O 96%", "motion": "stretches Nb–O"}, {"frequency_cm-1": 492, "symmetry": "A′ (⊥ b)", "relative_intensity": 22, "raman_active": true, "kinetic_energy": "O 90%", "motion": "stretches Nb–O"}, {"frequency_cm-1": 498, "symmetry": "A′ (⊥ b)", "relative_intensity": 35, "raman_active": true, "kinetic_energy": "O 94%", "motion": "stretches Nb–O"}, {"frequency_cm-1": 508, "symmetry": "A′ (⊥ b)", "relative_intensity": 100, "raman_active": true, "kinetic_energy": "O 90%", "motion": "stretches Nb–O"}, {"frequency_cm-1": 520, "symmetry": "A″ (∥ b)", "relative_intensity": 12, "raman_active": true, "kinetic_energy": "O 94%", "motion": "stretches Nb–O"}, {"frequency_cm-1": 551, "symmetry": "A″ (∥ b)", "relative_intensity": 5, "raman_active": true, "kinetic_energy": "O 97%", "motion": "stretches Nb–O"}, {"frequency_cm-1": 564, "symmetry": "A′ (⊥ b)", "relative_intensity": 5, "raman_active": true, "kinetic_energy": "O 94%", "motion": "stretches Nb–O"}, {"frequency_cm-1": 573, "symmetry": "A′ (⊥ b)", "relative_intensity": 32, "raman_active": true, "kinetic_energy": "O 97%", "motion": "stretches Nb–O"}, {"frequency_cm-1": 593, "symmetry": "A″ (∥ b)", "relative_intensity": 14, "raman_active": true, "kinetic_energy": "O 94%", "motion": "stretches Nb–O"}, {"frequency_cm-1": 638, "symmetry": "A″ (∥ b)", "relative_intensity": 4, "raman_active": true, "kinetic_energy": "O 96%", "motion": "stretches Nb–O"}, {"frequency_cm-1": 702, "symmetry": "A′ (⊥ b)", "relative_intensity": 78, "raman_active": true, "kinetic_energy": "O 95%", "motion": "stretches Nb–O"}, {"frequency_cm-1": 728, "symmetry": "A″ (∥ b)", "relative_intensity": 4, "raman_active": true, "kinetic_energy": "O 95%", "motion": "stretches Nb–O"}]}, "ground_state": {"method": "r²SCAN", "program": "dft", "energy_above_hull_meV_per_atom": 116, "magnetic_order": "antiferromagnetic"}, "notes_on_the_results": {"notes": ["For one entry of the Born tensor of the site Nb2, PBEsol+U, on its own structure, gives 0.29 e and HSE06 gives −2.00 e. So large a difference is rare in our runs, and either calculation's Born charges may be far off, as may any figure that rests on them.", "In r²SCAN the gap is under 0.3 eV, so the crystal was relaxed again in PBEsol+U, with a U of 3.5 eV on Nb. These results are for that crystal, and the structure that is given is the one from which it began. The new cell is 6.4% larger, and its gap on the k-mesh is 1.35 eV.", "The Born charges, as means over directions and each element's atoms, are 4.09 for Nb and −2.46 for O. A line's dipole needn't follow from the mean Born charges, since their principal values run from 2.34 to 6.63 for Nb and from −4.98 to −0.89 for O.", "The remaining notes are on the crystal's structure and ground state.", "Another structure of this formula, one built by analogy in space group P2_1/c, lies 30 meV per atom below the crystal.", "In r²SCAN, a gap as narrow as this crystal's is often half the real one, or less."]}, "run_times": {"this_property": ["PBEsol+U single point (32 atoms, 32 k-points, spin-polarised): 64 s on 4 vCPUs (Intel Xeon).", "PBEsol+U relaxation, 3 runs (32 atoms, spin-polarised): from 36 s (96 k-points, 2 steps) to 92 s (50 k-points, 15 steps) on 16 vCPUs (Intel Xeon), summing to 2.9 min.", "PBEsol+U single point with band energies, 3 runs (32 atoms, 96 k-points, spin-polarised): from 36 s (bands at 10 k-points) to 2.2 min (bands at 77 k-points) on 16 vCPUs (Intel Xeon), summing to 3.9 min.", "PBEsol+U DFPT Γ-point phonons, permittivity and Born charges with their ground state (32 atoms, 60 k-points, further k-points of its own for the field's response, spin-polarised): 12 min on 16 vCPUs (Intel Xeon).", "Together these used 5.1 vCPU-hours."]}}